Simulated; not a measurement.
{"property": "ideal shear strength", "host": "WC", "host_structure": "WC-type", "load": "shear on (0 0 0 1) along [1 -1 0 0]", "hydrostatic_pressure_GPa": -2, "series": ["The ideal strength of WC-type WC in shear on (0 0 0 1) along [1 -1 0 0], by pressure"], "definition": "The crystal's (0 0 0 1) planes, whose normal is z, are sheared evenly towards [1 -1 0 0], which is x, with its atoms and the other five stresses relaxed. The pressure, which is negative in tension, is applied first and kept. Strains are from that state, and stresses are beyond it. The ideal strength is the first peak of the true stress against the engineering strain, along a path that keeps the cell's periodicity and the symmetry that the load leaves. It is an upper bound for a crystal with no defects, and real ones usually fail far below it.", "method": "r²SCAN, PBEsol and RPBE each relaxed the crystal and followed its own path, in VASP 6.6.1 (a patched build), in a cell of 2 atoms with 9,261 k-points and Methfessel–Paxton smearing of 0.2 eV. All values are from plane waves to 600 eV and the PAW datasets W_sv_GW and C_GW_new. Stresses were corrected for the basis's Pulay stress. An optimiser of ours relaxed whatever the load's symmetry leaves free, until what was left should change the stress by about 1% or 0.02 GPa, though a point, even the peak, can be some 6% high where the crystal is about to give way. The highest point was then nudged, within that symmetry, and relaxed again more tightly. A fall of under 2% or 0.12 GPa isn't counted as a peak. The peak is the highest calculated point, so its strain can be off by half a step, and its stress can be about 2% low. The runs had no spin, and at the highest stress a start from parallel moments found no lower state. r²SCAN's path was tested near its highest stress, and further back if it was unstable there. The test took the phonons by finite displacements (Phonopy), at the 16 wavevectors of a supercell of 32 atoms with 192 k-points, and long waves in every direction from the elastic constants under that stress. It misses instabilities at other wavevectors, and any that has healed by that strain. Wavevectors are in the conventional cell's reciprocal vectors. There is no spin–orbit coupling, zero-point motion or temperature.", "known_errors": "Values of this sort haven't been checked against measurements. In a sample of cases, a finer k-mesh with less smearing moved most peaks by under 1%, but several metals' by up to 7%. Where a curve pauses, the mesh can also decide whether that pause counts as the first peak, and so change the value severalfold. Single points in a second code, our DFT code, on the same structures gave most peak stresses within 2%, and all over 1 GPa within 6%. A metal's first slope is less certain than its peak. ", "peak_stress_GPa": {"r2SCAN": 35.7, "PBEsol": 36.2, "RPBE": 32.3}, "agreement": "The methods span 3.9 GPa, or 11% of their mean size.", "strain_at_the_peak_percent": {"r2SCAN": 15.5, "PBEsol": 15.6, "RPBE": 15.3}, "how_the_path_ends": {"r2SCAN, PBEsol and RPBE": "The stress passes through a smooth peak."}, "earlier_instability": "In r²SCAN no tested phonon or long wave is clearly unstable at a strain of 14.0%, where the stress is 99% of its highest.", "unstrained_crystal": {"space_group": "P-6m2 (187)", "conventional_cell_to_which_the_indices_refer": {"r2SCAN": {"a_ang": 2.917, "c_ang": 2.84, "gamma": 120.0}, "PBEsol": {"a_ang": 2.905, "c_ang": 2.832, "gamma": 120.0}, "RPBE": {"a_ang": 2.939, "c_ang": 2.861, "gamma": 120.0}}, "structure_r2SCAN": {"cell_ang": [[2.526, 1.459, 0.0], [-2.526, 1.459, 0.0], [0.0, 0.0, 2.84]], "atoms_ang": ["W 0.000 0.000 0.000", "C -0.842 1.459 1.420"]}}, "path_r2SCAN": {"columns": ["strain_percent", "stress_GPa", "enthalpy_meV_per_atom", "volume_change_percent", "strain_along_z_percent", "the_W–C_bond_that_stretches_most_ang"], "rows": ["0.0 | 0.0 | 0.0 | 0.0 | 0.0 | 2.203", "1.4 | 4.37 | 2.0 | 0.0 | 0.0 | 2.218", "3.5 | 10.8 | 12.4 | 0.1 | 0.0 | 2.244", "7.0 | 21.1 | 49.1 | 0.4 | 0.2 | 2.291", "10.5 | 29.8 | 107.4 | 0.8 | 0.4 | 2.352", "12.2 | 33.0 | 143.2 | 1.1 | 0.5 | 2.392", "14.0 | 35.2 | 181.9 | 1.5 | 0.7 | 2.439", "15.5 | 35.7 | 215.9 | 1.8 | 0.8 | 2.487", "17.5 | 34.8 | 260.4 | 2.3 | 1.0 | 2.558", "21.0 | 31.3 | 332.3 | 3.4 | 1.2 | 2.678"]}, "tests_of_stability_r2SCAN": {"columns": ["strain_percent", "lowest_phonon", "stiffness_of_the_softest_long_wave_GPa"], "rows": ["14.0 | 3.89 THz at q = (0, 0, 0.5) | 56.4"]}, "path_PBEsol_strain_percent_and_stress_GPa": "0.0 0.0; 1.4 4.42; 3.5 11.0; 7.0 21.3; 10.5 30.1; 12.2 33.4; 14.0 35.6; 15.6 36.2; 17.5 35.3; 21.0 31.7", "path_RPBE_strain_percent_and_stress_GPa": "0.0 0.0; 1.4 4.01; 3.5 9.95; 7.0 19.3; 10.5 27.2; 12.2 30.1; 14.0 32.0; 15.3 32.3; 17.5 31.2", "at_the_highest_stress_r2SCAN": {"space_group": "Cm (8)", "stresses_xx_yy_zz_yz_xz_xy_GPa_tension_positive": [-0.02, -0.01, -0.02, 0.0, 35.7, 0.0], "bonds_in_the_cell_with_their_lengths_unstrained_and_here_ang": ["1 W–C: 2.20 to 2.49", "2 W–C: 2.20 to 2.24", "2 W–C: 2.20 to 2.15", "1 W–C: 2.20 to 2.08"], "structure": {"cell_ang": [[2.551, 1.458, 0.0], [-2.551, 1.458, 0.0], [0.44, 0.0, 2.863]], "atoms_ang": ["W -0.038 0.000 -0.025", "C -0.592 1.458 1.457"]}}, "run_times": ["r²SCAN relaxation of the crystal, in VASP, 2 runs (2 atoms): 76 to 256 s each on 16 vCPUs (AMD EPYC).", "r²SCAN relaxations along the path, in VASP, 2 runs (2 atoms): 1,397 to 1,403 s each on 16 vCPUs (AMD EPYC).", "r²SCAN single point at the peak, and a trial of moments, in VASP (2 atoms): 411 s on 16 vCPUs (AMD EPYC).", "r²SCAN phonons and stiffness of the unstrained crystal, in VASP (32 atoms): 1,684 s on 32 vCPUs (Intel Xeon).", "r²SCAN phonons and stiffness of the strained crystal, in VASP (32 atoms): 8,567 s on 32 vCPUs (AMD EPYC).", "PBEsol relaxation of the crystal, in VASP (2 atoms): 68 s on 16 vCPUs (AMD EPYC).", "PBEsol relaxations along the path, in VASP (2 atoms): 1,235 s on 16 vCPUs (AMD EPYC).", "RPBE relaxation of the crystal, in VASP (2 atoms): 54 s on 16 vCPUs (AMD EPYC).", "RPBE relaxations along the path, in VASP (2 atoms): 1,141 s on 16 vCPUs (AMD EPYC)."]}